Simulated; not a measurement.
{"material": "R-3m Bi₂Te₃(0001) on Fm-3m PbS(111)", "family": "junctions of semiconductors and insulators", "design": {"substrate": "PbS", "film": "Bi2Te3", "fit": 1}, "method": "One abrupt interface between two stoichiometric slabs in vacuum, at 0 K, with the film strained to the substrate. Indices are on the axes of each space group's standard setting. Each crystal was relaxed beforehand in r²SCAN+rVV10 in VASP. The learned potential PET-MAD ranked its faces and endings, and with D3 chose the arrangement, and but for magnetic metals and some other magnets set the film's thinning and inner displacements and each slab's far face, which DFT holds as they are. r²SCAN+rVV10 in our DFT code (PAW, 480 eV, dipole correction) relaxed up to 6 Å on each side of the interface, and the same atoms of each slab alone, for up to three pairs of endings. The values are those of the pair with the highest work of separation less the cost of its two cuts, which is the potential's less what the bare slabs gain in DFT. Band edges are those of the unstrained bulk crystals in HSE06, plus any spin–orbit shift, lined up by the atoms' potentials in each slab's middle, and followed to the interface along any field there. The spin–orbit shifts of PbS and Bi₂Te₃ are HSE06's own, on that build. They're how far the whole zone's edges move, against the mean potential, when the coupling is turned on.", "check_against_measurements": {"summary": "The valence offsets were compared with published measurements on 103 pairs, whatever face was measured, and the conduction offsets on 40, many of them derived from measured gaps. They were 0.91 and 0.93 eV off (root mean square). Half of the valence offsets were within 0.38 eV, but 19 missed by over 1 eV, and the worst by 3.9 eV. Sorted afterwards, those with a face that is said to be made neutral by a partly filled plane, or with a warning of a field, did no better than predicting no change, and those with a gap of over 6 eV were about 1.2 eV off. The work and the dipole are unchecked. About a fifth of the library was added after this comparison: most of its magnets, ordered alloys and semimetals, every crystal of over 24 atoms, and those with Pr, Nd or a noble gas.", "properties": {"valence offset": {"bar": "missed, with a mean error in a change of 0.92 eV, against a bar of 0.35 and 1.76 for predicting no change", "least_change_taken_as_resolved": "0.95 eV"}, "conduction offset": {"bar": "missed, with a mean error in a change of 0.70 eV, against a bar of 0.35 and 1.42 for predicting no change", "least_change_taken_as_resolved": "0.95 eV"}}}, "known_limit": "Our DFT code often warns that a k-mesh, which is shifted off Γ, lacks the crystal's symmetry. For 107 bulk crystals with that warning, the HSE06 gaps were within 0.1 eV of VASP's. Its effect on the slabs is untested.", "warnings": ["Nothing tests how far the two crystals would react in time, or whether this interface could be grown. Other faces, endings or oxygen contents can give very different values."], "caution": "Some of these results are doubtful; see the notes after them.", "substrate": {"formula": "PbS", "space_group": "Fm-3m", "lattice_lengths_A": [5.944, 5.944, 5.944], "face": "(111)", "cells_in_the_ending": 2, "outer_planes_before_relaxing": "Pb, S₂ at 1.7 Å", "on_the_relaxed_bare_face": "each element's outermost atom lies at a depth of 0.0 Å for Pb and 1.3 Å for S", "hse06_gap_eV": 0.3, "r2scan_rvv10_gap_without_spin_orbit_coupling_eV": 0.59, "spin_orbit_coupling_included": true, "bare_ionisation_energy_eV": 4.01, "bare_electron_affinity_eV": 3.71}, "film": {"formula": "Bi2Te3", "space_group": "R-3m", "lattice_lengths_A": [4.393, 4.393, 31.582], "face": "(0001)", "cells_in_the_ending": 1, "outer_planes_before_relaxing": "Te, Bi at 1.7 Å", "on_the_relaxed_bare_face": "each element's outermost atom lies at a depth of 0.0 Å for Te and 1.8 Å for Bi", "note": "The lattice lengths are the unstrained crystal's, and the bare levels the strained film's.", "hse06_gap_eV": 0.08, "r2scan_rvv10_gap_without_spin_orbit_coupling_eV": 0.72, "spin_orbit_coupling_included": true, "bare_ionisation_energy_eV": 5.15, "bare_electron_affinity_eV": 5.07}, "fit": "2 cells of Bi₂Te₃(0001) on 2 of PbS(111), with [1-210] along [10-1], in 30.6 Å² and 58 atoms; the film is strained by −4.3% and −4.3% in the plane and +4.9% along its normal", "values": {"valence_offset_eV": null, "conduction_offset_eV": null, "work_of_separation_J_per_m2": 0.31, "shortest_distance_across_A": 3.52, "interface_dipole_eV": null, "alignment": null}, "standard_errors": {"valence_offset_eV": null, "conduction_offset_eV": null, "interface_dipole_eV": null}, "definitions": {"valence_offset_eV": "The film's valence edge less the substrate's.", "conduction_offset_eV": "The film's conduction edge less the substrate's.", "work_of_separation_J_per_m2": "The energy to part the interface into two relaxed slabs, with the film still strained.", "shortest_distance_across_A": "The shortest distance between an atom of the substrate and one of the film.", "interface_dipole_eV": "How far joining raises the film's levels against the substrate's, from where a common vacuum level puts them.", "standard_errors": "Rough allowances for tied endings, a field in a slab, charge in r²SCAN's bands or a semimetal's gap on the k-mesh. They aren't statistical, and leave out the method's own error."}, "search": ["the learned potential PET-MAD, with D3's dispersion, relaxed 32 placings, and has a work of separation of 0.36 J/m² for this one", "PbS(111) is made neutral by a partly filled outer plane, and ends, before relaxing and in 2 cells of its face, in Pb, S₂ at 1.7 Å", "Bi₂Te₃ ends, before relaxing and in one cell of its face, in Te, Bi at 1.7 Å"], "other_endings": [], "bonding": "shortest distance across 3.52 Å (Te–Pb, the film's atom first); contacts within 1.17 times their covalent radii and 0.7 Å of both atoms' shortest: none", "structure": {"cell_A": [[4.203, 0.0, 0.0], [0.0, 7.28, 0.0], [0.0, 0.0, 69.12]], "symbols": "Pb S S Pb Pb S S Pb Pb S S Pb Pb S S Pb Pb S S Pb Pb S S Pb Pb S S Pb Te Bi Te Bi Te Te Bi Te Bi Te Te Bi Te Bi Te Te Bi Te Bi Te Te Bi Te Bi Te Te Bi Te Bi Te", "substrate_atoms": 28, "positions_from_the_learned_potential_A": [[2.11, 6.24, 6.58], [0.0, 5.03, 7.89], [2.1, 1.09, 8.1], [4.2, 0.05, 9.74], [2.11, 3.64, 9.74], [2.1, 5.99, 11.5], [0.0, 2.51, 11.41], [2.1, 1.21, 13.19], [0.0, 4.85, 13.19], [0.0, 0.0, 14.9], [2.1, 3.64, 14.9], [0.0, 2.43, 16.62], [2.1, 6.07, 16.62], [2.1, 1.21, 18.34], [0.0, 4.85, 18.34], [2.1, 3.64, 20.05], [0.0, 0.0, 20.05], [0.0, 2.43, 21.77], [2.1, 6.07, 21.77], [0.0, 4.85, 23.48], [2.1, 1.21, 23.48], [2.1, 3.71, 25.12], [0.01, 7.21, 25.19], [2.11, 6.09, 26.95], [0.01, 2.37, 26.95], [0.01, 4.74, 28.66], [2.11, 1.29, 28.53], [2.12, 3.51, 30.02], [0.05, 7.26, 62.54], [2.16, 1.2, 60.73], [0.05, 2.41, 58.59], [0.05, 7.26, 56.46], [2.15, 1.2, 54.66], [0.04, 2.41, 51.49], [2.15, 3.63, 49.68], [2.15, 1.2, 47.55], [0.05, 2.41, 45.42], [2.15, 3.62, 43.61], [2.15, 1.2, 40.45], [0.05, 2.41, 38.64], [0.04, 7.25, 36.48], [2.14, 1.19, 34.45], [0.03, 2.37, 32.58], [2.15, 3.62, 62.54], [0.05, 4.84, 60.73], [2.15, 6.05, 58.59], [2.15, 3.62, 56.46], [0.05, 4.84, 54.66], [2.15, 6.05, 51.49], [0.05, 7.27, 49.68], [0.05, 4.84, 47.55], [2.15, 6.05, 45.42], [0.05, 7.26, 43.61], [0.04, 4.84, 40.45], [2.15, 6.05, 38.64], [2.14, 3.64, 36.49], [0.05, 4.85, 34.31], [2.14, 6.1, 32.53]], "relaxed_positions_A": [[2.11, 6.24, 6.58], [0.0, 5.03, 7.89], [2.1, 1.09, 8.1], [4.2, 0.05, 9.74], [2.11, 3.64, 9.74], [2.1, 5.99, 11.5], [0.0, 2.51, 11.41], [2.1, 1.21, 13.19], [0.0, 4.85, 13.19], [0.0, 0.0, 14.9], [2.1, 3.64, 14.9], [0.0, 2.43, 16.62], [2.1, 6.07, 16.62], [2.1, 1.21, 18.34], [0.0, 4.85, 18.34], [2.1, 3.64, 20.05], [0.0, 0.0, 20.05], [0.0, 2.43, 21.77], [2.1, 6.07, 21.77], [0.0, 4.85, 23.48], [2.1, 1.21, 23.48], [2.1, 3.71, 25.17], [0.0, 7.23, 25.23], [2.11, 6.08, 26.9], [0.01, 2.35, 26.94], [0.01, 4.78, 28.69], [2.11, 1.28, 28.58], [2.11, 3.52, 29.97], [0.04, 7.26, 62.48], [2.14, 1.2, 60.68], [0.04, 2.41, 58.53], [0.04, 7.27, 56.41], [2.14, 1.2, 54.6], [0.03, 2.42, 51.43], [2.14, 3.63, 49.62], [2.14, 1.2, 47.49], [0.04, 2.41, 45.37], [2.14, 3.63, 43.56], [2.13, 1.2, 40.39], [0.03, 2.42, 38.58], [0.03, 7.24, 36.46], [2.13, 1.18, 34.4], [0.03, 2.34, 32.54], [2.14, 3.62, 62.48], [0.04, 4.84, 60.68], [2.14, 6.05, 58.53], [2.14, 3.63, 56.41], [0.04, 4.84, 54.6], [2.13, 6.06, 51.43], [0.03, 7.27, 49.62], [0.03, 4.84, 47.49], [2.14, 6.05, 45.37], [0.04, 7.27, 43.56], [0.03, 4.84, 40.39], [2.14, 6.06, 38.58], [2.13, 3.64, 36.44], [0.03, 4.84, 34.24], [2.13, 6.1, 32.48]], "largest_force_eV_per_A": 0.026}, "notes_on_the_results": {"warnings": ["PbS's bare levels, and so the dipole, are those of its partly filled plane, and may be far from a real surface's. So may the line-up, where the crystals hardly bond.", "Spin–orbit coupling may close or invert PbS's gap, so its edges may be out by a few tenths of an eV.", "Spin–orbit coupling may close or invert Bi₂Te₃'s gap, so its edges may be out by a few tenths of an eV.", "The comparison with measurements had no search of the whole zone, and took every spin–orbit shift from r²SCAN, so it doesn't test how the edges of PbS and Bi₂Te₃ are found here."], "why_null": "Values of valence_offset_eV, conduction_offset_eV, interface_dipole_eV and alignment that aren't known to be sound are left out."}, "run_times": ["structure search with the learned potential PET-MAD and D3 (58 atoms): 97 s on 16 vCPUs (AMD EPYC).", "r²SCAN+rVV10 potentials and edges of a bulk crystal in our DFT code, 2 runs (2 to 5 atoms): 5 to 7 s each on 16 vCPUs (AMD EPYC).", "HSE06 band edges of a bulk crystal in our DFT code, 2 runs (2 to 5 atoms): 8 to 10 s each on 16 vCPUs (AMD EPYC).", "r²SCAN+rVV10 relaxation of a slab in our DFT code, 3 runs (28 to 58 atoms): 25 to 135 s each on 16 vCPUs (AMD EPYC, Intel Xeon).", "r²SCAN+rVV10 single point of a slab in our DFT code, 3 runs (28 to 58 atoms): 27 to 105 s each on 16 vCPUs (AMD EPYC).", "HSE06 band edges of PbS, at listed points and over the zone, in our DFT code (2 atoms): 9 s on 16 vCPUs (AMD EPYC).", "HSE06 band edges of PbS over the zone, without and with spin–orbit coupling, each started from r²SCAN, in our DFT code (2 atoms): 54 s on 16 vCPUs (Intel Xeon).", "HSE06 band edges of Bi₂Te₃, at listed points and over the zone, in our DFT code (5 atoms): 14 s on 16 vCPUs (AMD EPYC).", "HSE06 band edges of Bi₂Te₃ over the zone, without and with spin–orbit coupling, each started from r²SCAN, in our DFT code (5 atoms): 174 s on 16 vCPUs (Intel Xeon)."]}